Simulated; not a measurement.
{"property": "nucleation of a metal on a surface: a small cluster, flat against heaped", "metal": "Al", "atoms": 6, "substrate": "bare C54-TiSi₂(001)", "series": ["Al clusters on bare C54-TiSi₂(001), by the number of atoms", "Clusters of 6 atoms on bare C54-TiSi₂(001), by the metal", "Clusters of 6 Al atoms, by the substrate"], "slab": "The slab was cut from the bulk crystal, with 4 atomic layers. The lowest 2 are held at the bulk's places. Its cell has 96 atoms. This four-layer slab takes a slight (2×1) distortion, which is calculated and not a measured one. This clean face is only metastable. ", "method": "Plane-wave PAW DFT, with a dipole correction, a 3×3 k-mesh and 0.15 eV of Gaussian smearing, from which the energies are extrapolated to none. r²SCAN+rVV10 (cutoff 450 eV) chose the structures. RPBE (420 eV) and PBEsol (420 eV) relaxed those again wherever they give a value, with no wider search. All are on r²SCAN+rVV10's lattice. In the DFT code each final energy had a search for lower electronic states with collinear spins, which doesn't try every magnetic order. There is no spin–orbit, zero-point or thermal term, and no vibrations were calculated. The free atom is in each method's lowest state, which needn't be the real atom's.", "search": "The learned potentials PET-MAD-S v1.6.0 and PET-OMat-S v1.0.0 (with D3) and a third one relaxed 530 random, grown and altered starts, and any that split or came within 4.3 Å of its periodic image was dropped. r²SCAN+rVV10 at 450 eV on a 2×2 k-mesh shifted off Γ began to relax 26 of their low structures, and went on with 6, of which 4 had the full settings. A potential also chose some of the relaxations' steps, but every structure here ends on DFT's own forces (at most 0.06 eV/Å, or 0.08 in the other relaxed methods).", "definitions": "A cluster is heaped if an atom sits on top of others, or stands over 1.2 Å above one and clearly further from the slab, so an upright one counts. Any other is called flat, and can be tilted, puckered or even three-dimensional. Either may be a saddle. One under which a bond of the slab has parted counts apart, as reacted. Reactions, alloying and defects weren't searched for. But for their difference, the energies are of the lower of flat and heaped, and a positive binding is a gain.", "known_errors": "This method missed our own marks against measurements. In r²SCAN+rVV10, dimers' binding on metals had a median error of 47% (0.09 eV; always guessing the measured median gives 34%), too strong in 6 of 14, with the right sign in 10 of 11 changes over 0.1 eV. Lone atoms' binding, nearly all on metals, had a median error of 26% (0.53 eV; always guessing the measured median gives 15%), too strong in 21 of 26, with the right sign in 48 of 62 changes over 0.1 eV. Whether the flat cluster of six is the lower gave the observed wetting in 50 of 59 pairs, and wrongly said 'wets' in 9 and 'does not wet' in 0, while guessing that metals alone are wetted gets 50. No nitride, silica or passivated face was among these. A search of twice the effort from another seed, on 25 random pairs of this sort, ended over 0.1 eV lower for 8 of 129 structures and as much higher for 1 (by at most 1.2 eV, or 11% of that one's binding against free atoms). It found 6 forms that the first hadn't, and missed 3. With a denser mesh (and a metal one layer thicker) or a wider sheet, the binding per atom of 12 clusters of four against free atoms moved by at most 0.09 eV (2%). Heaped less flat moved by at most 0.11 eV (10% of its mean size), but for one case whose new search missed the lowest heap, by 2.0 eV.", "doubts": ["Some of these results are doubtful; see the notes after them."], "energies_eV": {"heaped less flat, for the whole cluster (positive if flat is lower)": {"r²SCAN+rVV10": 0.27, "RPBE": 0.16, "PBEsol": 0.24}, "binding per atom, against lone adatoms": {"r²SCAN+rVV10": 0.44, "RPBE": 0.43, "PBEsol": 0.47}, "binding of the last atom, against a lone adatom": {"r²SCAN+rVV10": 0.51, "RPBE": 0.54, "PBEsol": 0.57}, "energy per atom over the bulk metal": {"r²SCAN+rVV10": -0.06, "RPBE": -0.02, "PBEsol": -0.05}, "binding per atom, against free atoms": {"r²SCAN+rVV10": 3.8, "RPBE": 3.18, "PBEsol": 3.86}, "binding against two clusters, of 4 and 2 atoms": {"r²SCAN+rVV10": 0.31, "RPBE": 0.37, "PBEsol": 0.38}, "binding against two clusters, of 3 and 3 atoms": {"r²SCAN+rVV10": 0.2, "RPBE": 0.29, "PBEsol": 0.31}}, "agreement_on_the_sign": {"heaped less flat, for the whole cluster (positive if flat is lower)": "all 3 methods agree", "binding per atom, against lone adatoms": "all 3 methods agree"}, "reacted_over_the_lowest_intact_in_r²SCAN+rVV10_eV": 0.01, "structures_in_r²SCAN+rVV10": {"surface_cell_ang": [[12.55, 0.0], [-1.76, 12.49]], "flat": {"shape": "planar", "raised_atoms": 0, "distances_between_neighbours_ang": [2.63, 2.64, 2.64, 2.64, 2.68, 2.69], "each_atom's_nearest_in_the_slab_ang": ["Si 2.50, Si 2.51", "Si 2.50, Si 2.53", "Si 2.53, Si 2.53", "Si 2.50, Si 2.51", "Si 2.52, Si 2.52", "Si 2.51, Si 2.52"], "heights_over_the_clean_slab's_highest_atom_but_H_ang": [1.95, 2.0, 1.97, 1.96, 1.95, 2.0], "largest_move_of_a_slab_atom_but_H_ang": 0.31, "atoms'_Hirshfeld_moments_muB": [0.0, 0.0, 0.0, 0.0, 0.0, 0.0], "moment_of_the_cell_muB": 0.0, "work_function_eV": 4.39, "binding_within_the_cluster_lifted_off_and_frozen_eV": 9.71, "binding_of_that_frozen_cluster_to_the_slab_eV": 13.09, "distance_to_its_periodic_image_ang": 7.7, "atoms_from_its_middle_ang": ["Al 1.98 -1.73 -0.02", "Al -0.53 -2.68 0.03", "Al 2.46 0.86 -0.01", "Al -2.01 1.75 -0.01", "Al -2.43 -0.86 -0.02", "Al 0.53 2.66 0.03"], "nearest_slab_atoms_ang": ["Si 0.86 -2.64 -2.05", "Si -0.89 2.68 -2.04", "Si 2.90 -0.56 -2.05", "Si -2.91 0.57 -2.05", "Si 1.89 2.24 -2.05", "Si -1.92 -2.28 -2.04", "Ti -0.92 -4.72 -2.01", "Ti 3.58 -3.12 -2.02", "Ti 0.93 4.70 -2.02", "Ti -3.63 3.12 -2.02", "Ti -4.51 -1.58 -2.01", "Ti 4.53 1.55 -2.02", "Ti 0.00 0.00 -1.87"]}, "heaped": {"shape": "three-dimensional", "raised_atoms": 1, "distances_between_neighbours_ang": [2.6, 2.65, 2.66, 2.67, 2.7, 2.71, 2.73, 2.75, 2.78], "each_atom's_nearest_in_the_slab_ang": ["Ti 2.82", "Si 2.45, Si 2.49", "Si 2.51, Si 2.54", "Si 2.49, Si 2.52", "Si 2.52, Si 2.55, Ti 2.89", "Si 2.57, Si 2.58"], "heights_over_the_clean_slab's_highest_atom_but_H_ang": [2.84, 1.91, 2.04, 1.98, 2.01, 2.08], "largest_move_of_a_slab_atom_but_H_ang": 0.33, "bader_charge_e": 2.68, "atoms'_Hirshfeld_moments_muB": [0.0, 0.0, 0.0, 0.0, 0.0, 0.0], "moment_of_the_cell_muB": 0.0, "work_function_eV": 4.38, "binding_within_the_cluster_lifted_off_and_frozen_eV": 11.17, "binding_of_that_frozen_cluster_to_the_slab_eV": 11.37, "distance_to_its_periodic_image_ang": 8.0, "atoms_from_its_middle_ang": ["Al 0.09 0.38 0.70", "Al -1.72 2.16 -0.23", "Al 2.37 1.34 -0.10", "Al 2.12 -1.31 -0.17", "Al -0.44 -2.18 -0.14", "Al -2.42 -0.39 -0.06"], "nearest_slab_atoms_ang": ["Si -0.58 3.07 -2.20", "Si 3.01 -0.05 -2.13", "Si -2.84 1.03 -2.15", "Si 1.91 2.77 -2.11", "Si 0.99 -2.16 -2.25", "Si -1.81 -1.70 -2.20", "Ti 0.07 0.44 -2.13", "Ti -0.85 -4.18 -2.18", "Ti 3.75 -2.62 -2.20", "Ti -3.40 3.62 -2.15", "Ti -4.47 -1.05 -2.19", "Ti 4.57 2.11 -2.14"]}, "reacted": {"shape": "planar", "distances_between_neighbours_ang": [2.58, 2.59, 2.6, 2.62, 2.63, 2.64], "each_atom's_nearest_in_the_slab_ang": ["Si 2.54, Si 2.63", "Si 2.40, Si 2.53", "Si 2.41, Si 2.59", "Si 2.55, Si 2.57, Ti 2.86", "Si 2.45, Si 2.52", "Si 2.46, Si 2.46"], "heights_over_the_clean_slab's_highest_atom_but_H_ang": [2.04, 1.9, 1.95, 2.03, 1.98, 1.93], "slab_bonds_parted": {"Si–Si": 2}, "largest_move_of_a_slab_atom_but_H_ang": 0.45, "atoms'_Hirshfeld_moments_muB": [0.0, 0.0, 0.0, 0.0, 0.0, 0.0], "moment_of_the_cell_muB": 0.0, "work_function_eV": 4.17, "distance_to_its_periodic_image_ang": 4.4, "atoms_from_its_middle_ang": ["Al -1.81 -0.36 0.07", "Al -1.26 2.20 -0.07", "Al -3.75 1.34 -0.02", "Al -0.05 -2.28 0.06", "Al 4.60 0.10 0.01", "Al 2.26 -1.01 -0.04"], "nearest_slab_atoms_ang": ["Si -0.23 3.19 -2.00", "Si -5.00 1.46 -2.08", "Si 5.87 -0.45 -2.02", "Si 1.41 -2.17 -2.04", "Si 3.10 0.22 -2.01", "Si -2.25 1.06 -2.11", "Si -1.39 -1.69 -2.06", "Ti -0.46 -4.18 -2.04", "Ti 4.94 2.11 -2.02", "Ti -3.07 3.61 -1.99", "Ti 0.42 0.51 -1.94", "Ti 4.09 -2.48 -1.99", "Ti -3.98 -0.98 -2.03"]}}, "lone_adatom": {"binding_against_the_free_atom_eV": {"r²SCAN+rVV10": 3.36, "RPBE": 2.75, "PBEsol": 3.39}, "in_r²SCAN+rVV10": {"each_atom's_nearest_in_the_slab_ang": ["Si 2.41, Si 2.43"], "heights_over_the_clean_slab's_highest_atom_but_H_ang": [1.88], "largest_move_of_a_slab_atom_but_H_ang": 0.22, "bader_charge_e": 0.65, "atoms'_Hirshfeld_moments_muB": [0.0], "moment_of_the_cell_muB": 0.0, "work_function_eV": 4.09}}, "free_atom's_unpaired_electrons": {"r²SCAN+rVV10": 1.0, "RPBE": 1.0, "PBEsol": 1.0}, "bulk_metal_cohesive_energy_eV": {"r²SCAN+rVV10": 3.74, "RPBE": 3.16, "PBEsol": 3.81}, "clean_slab_in_r²SCAN+rVV10": {"work_function_eV": 3.84}, "other_runs": "Those of the lone adatom, the clean slab and the other references are in this pair's record of two atoms, and each smaller cluster's in its own.", "notes_on_the_results": {"doubts": ["With 6 Al a learned potential gave a lower structure that came too near its periodic image, such as an endless chain, so a larger cell may hold a lower and longer shape.", "With 1 Al a reacted structure lies lower in r²SCAN+rVV10, so the intact ones that the energies use are only metastable."]}, "run_times": ["relaxations with a learned potential, and not DFT, 5 runs (102 atoms): 1 to 22 s each on one shared H100.", "search for a cluster's structures on the learned potential PET-MAD-S v1.6.0 (102 atoms): 547 s on 8 vCPUs (Intel Xeon).", "search for a cluster's structures on the learned potential PET-OMat-S v1.0.0 (102 atoms): 199 s on 8 vCPUs (Intel Xeon).", "r²SCAN+rVV10 points of a first look at a cluster, in the DFT code, 11 runs (102 atoms): 10 to 14 s each on one H100.", "r²SCAN+rVV10 points of a first look at a cluster (first steps chosen on PET-MAD-S v1.6.0, corrected to them), in the DFT code, 7 runs (102 atoms): 18 to 30 s each on one H100.", "r²SCAN+rVV10 points of a first look at a cluster (first steps chosen on PET-OMat-S v1.0.0, corrected to them), in the DFT code, 8 runs (102 atoms): 16 to 19 s each on one H100.", "r²SCAN+rVV10 points that relax a cluster (first steps chosen on PET-OMat-S v1.0.0, corrected to them), in the DFT code (102 atoms): 18 s on one H100.", "r²SCAN+rVV10 points that relax a cluster (first steps chosen on PET-MAD-S v1.6.0, corrected to them), in the DFT code, 3 runs (102 atoms): 19 to 32 s each on one H100.", "r²SCAN+rVV10 points that relax a cluster, with the search for lower states (first steps chosen on PET-OMat-S v1.0.0, corrected to them), in the DFT code, 2 runs (102 atoms): 58 to 76 s each on one H100.", "r²SCAN+rVV10 points that relax a cluster, with the search for lower states (first steps chosen on PET-MAD-S v1.6.0, corrected to them), in the DFT code (102 atoms): 96 s on one H100.", "r²SCAN+rVV10 points that relax a cluster, with the search for lower states, in the DFT code (102 atoms): 94 s on one H100.", "RPBE points that relax a cluster, with the search for lower states (first steps chosen on PET-OMat-S v1.0.0, corrected to them), in the DFT code, 2 runs (102 atoms): 31 to 32 s each on one H100.", "PBEsol points that relax a cluster, with the search for lower states (first steps chosen on PET-OMat-S v1.0.0, corrected to them), in the DFT code, 2 runs (102 atoms): 30 to 32 s each on one H100.", "r²SCAN+rVV10 single points of a cluster lifted off its slab, with the search for lower states, in the DFT code, 2 runs (6 atoms): 15 to 16 s each on one H100."]}